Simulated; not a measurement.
{"formula": "Fr2TlTaO4", "space_group": "Imm2", "property": "effective masses", "method": {"name": "r²SCAN+rVV10 without spin–orbit coupling or phonons, as the bare bands' conductivity masses, averaged over each edge's carriers at 300 K", "program": "The DFT code and BoltzTraP2 26.3.1", "known_error": "In our tests against HSE06 with spin–orbit coupling, r²SCAN's mean masses were 8% off for the electrons of 12 semiconductors and 13% off for the holes of nine, which were mostly too light."}, "notes": ["A carrier's mass is the harmonic mean over directions.", "The distance to the next band is the least at one k-point, among the states within 0.1 eV of the edge.", "Spin–orbit coupling on its heavy atoms can change the masses markedly.", "Coordinates of k are in the reciprocal axes of the conventional cell.", "The remaining notes are on the crystal's structure and ground state.", "Nearly all the compounds of Fr from which the hull is built are copies of like elements' compounds, so a missing competing phase is likelier than usual.", "In a wide-gap oxide of Ti, V, Nb, Ta, Mo or W, the gap in r²SCAN+rVV10 is typically 0 to 15% below the measured edge of absorption, by our tests.", "With spin–orbit coupling a gap in r²SCAN+rVV10 is usually too narrow, so it needn't be nearer the real one than the gap without."], "values": {"electron_mass_mₑ": 0.89, "electron_masses_by_direction_mₑ": {"along a": 0.57, "along b": 0.82, "along c": 2.6}, "electron_density_of_states_mass_mₑ": 2.4, "effective_density_of_conduction_states_at_300_K_per_cm3": 9.3e+19, "conduction_bottom_at": "near k = (0.3, 0, 0.18)", "distance_to_the_next_conduction_band_eV": 0.65, "hole_mass_mₑ": 1.9, "hole_masses_by_direction_mₑ": {"along b": 1.3, "along a": 2.2, "along c": 2.9}, "hole_density_of_states_mass_mₑ": 3.0, "effective_density_of_valence_states_at_300_K_per_cm3": 1.3e+20, "valence_top_at": "zone-boundary point k = (0.5, 0.5, 0.5)", "distance_to_the_next_valence_band_eV": 0.49}, "structure": {"cell": {"a": 6.377, "b": 8.866, "c": 6.967}, "sites": [["Fr", "4d", 0, 0.2501, 0], ["Tl", "2a", 0, 0, 0.4621], ["Ta", "2b", 0, 0.5, 0.5599], ["O", "4c", 0.2608, 0, 0.2141], ["O", "4d", 0, 0.3269, 0.4134]], "relaxed_in": "r²SCAN+rVV10", "starting_structure": "a guess, made by putting other elements into another crystal's structure, with its cell estimated from like compounds, by learned potentials and a fit to DFT's volumes"}, "ground_state": {"method": "r²SCAN+rVV10", "program": "dft", "energy_above_hull_meV_per_atom": 19, "magnetic_order": "none"}, "run_times": {"this_property": ["r²SCAN+rVV10 single point with band energies, 2 runs (8 atoms, 48 k-points): 16 s (bands at 1 k-point) and 23 s (bands at 54 k-points) on 4 vCPUs (AMD EPYC).", "r²SCAN+rVV10 single point with band energies, 4 runs (8 atoms, 48 k-points): from 13 s (bands at 256 k-points) to 30 s (bands at 275 k-points) on 16 vCPUs, summing to 75 s.", "BoltzTraP2, band interpolation and Boltzmann transport (8 atoms, 3 bands, 545 irreducible k-points): 6 s on 4 vCPUs (AMD EPYC).", "Together these used 23 vCPU-minutes."]}}